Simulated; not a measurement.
{"property": "local vibrational modes of a defect", "host": "zinc-blende ZnSe", "formula": "ZnSe", "defect": "Li on a site of Zn paired with an interstitial H", "symbol": "Li_Zn–H_i", "charge": "0", "space_group_of_the_host": "F-43m", "series": ["Local modes of an interstitial H paired with another defect, in zinc-blende ZnSe", "Local modes of Li_Zn–H_i in zinc-blende ZnSe, by charge", "Local modes of Li_Zn–H_i(0) across hosts"], "method": "Every value is calculated by DFT, and not measured, in the plane-wave PAW program VASP 6.6.1, and is in the meta-GGA r²SCAN unless it's under another method's name. The cell has 64 sites, on the lattice of r²SCAN in our DFT code, with a shifted 2×2×2 k-mesh, a cutoff of 500 eV and the PAW files H_GW, Li_sv_GW, Se_GW and Zn_GW. Each run began with a rough one in PBEsol. The form and spin that it starts from were the lowest at this charge in HSE06, in a search of many sites, shapes and spins in our DFT code, on an earlier build, in which this charge is stable for some Fermi levels. That leaves out states whose carrier spreads into the host's bands. Such a search misses a lower form in about 4% of cases. r²SCAN relaxed that start, and moved each light atom (H#2 and Li#1) by ±0.02 Å along three axes. The other force constants began as the perfect supercell's in r²SCAN, with guessed springs for new bonds. Those that a local mode needs were then calculated, by further moves along it, until at least 95% of it lay along calculated moves. That analysis is by our own code. To compare methods, r²SCAN, the screened hybrid HSE06 and the GGAs PBEsol and RPBE were each set to relax the defect in a cell of 64 sites with one k-point, and to move it there along the highest of those modes, up to three (only the highest of a degenerate set), allowing for a small change in their shape. All keep that one lattice. Each method's own would change its values. A stretch's anharmonic levels solve Schrödinger's equation on r²SCAN's curve along that mode alone. That leaves out its coupling to bends, rotation and the neighbours' own motion, which matters most for H between two atoms or in a strong hydrogen bond. There is no dispersion term, spin–orbit coupling, temperature or zero-point expansion of the lattice.", "lab_check": "For modes of H, r²SCAN passed a check against 43 measured lines, mostly stretches, in Si, Ge, III–V and II–VI compounds and oxides. Taking the anharmonic fundamental where one is given, it was 3.3% off on average and 12% at worst, and its changes between defects in one host were 15% off, with the right sign in all 61 that were over 3%. Ten of those stretches have only a harmonic value, which was 5% too high on average. With the same anharmonic shifts, HSE06 was about 4% off (mostly too high), PBEsol 6% (mostly too low) and RPBE 3%. For modes of heavier atoms, r²SCAN passed a check against 45 measured lines in semiconductors, with none in an oxide. It found no mode for one. Its harmonic values of the rest were 2.0% off on average and 9% at worst, and its changes between defects in one host were 8% off, with the right sign in 269 of the 270 that were over 3%. HSE06 was about 2% off, and PBEsol and RPBE 3 to 4% too low. Over both H and heavier atoms, 45 isotope shifts were 4.6% off. Most of the measured lines were read in abstracts, reviews and tables, and no mode in a gap of the host's bands was among them.", "known_error": "No larger cell was tried in this host. In silicon, a cell of this size with this k-mesh mostly gave wavenumbers up to 3% lower than one of 216 sites, and another structure for H beside Pt or Ag. Harder PAW files at 950 eV changed 115 defects' modes by 0.5% on average and 7% at most. Moving every atom changed three defects' by at most 0.2%. A mode near a band's edge can count as local in one cell and not in another, and one can be missed if it's weakly localised, above all in a gap, or if it lies mostly on a displaced neighbour. Under 1,000 cm⁻¹ HSE06's values, which come from its forces, are now and then rough. ", "definitions": "A local mode here lies outside the perfect crystal's phonon bands (over 1% above their top, or in a gap and 2.5% clear of them), and has at least 30% of its kinetic energy on the light atoms and their neighbours. The defect's other atoms may have modes of their own, which are given apart, and only where they were calculated and lie over 2% above the bands. The point group is that of the atoms within about 3 Å of the defect, to 0.05 Å. Modes that it makes degenerate are given as one, at their mean, since the cell's shape and its k-points can split them, and can lower the point group too. Wavenumbers are harmonic unless they're called anharmonic, and are for each element's commonest isotope. Whether a mode shows in infrared absorption or Raman scattering isn't calculated. A light atom's force constants and own wavenumbers are with every other atom held, along its three principal axes, and aren't lines of a spectrum. Its quartiles are those of the wavenumbers among which its kinetic energy along that axis is shared once all atoms move. Inside the host's bands these are rough, since they rest mostly on the perfect crystal's force constants, and are no sharp lines. A small v is a vacancy.", "notes": ["A light atom's bond is 0.6% off that of the search, whose cell had 216 sites, so this cell may be too small for it."], "structure_in_r²SCAN": {"shape": "One Li lies between the sites, with 1 H at 2.32 Å and 3 Se at 2.39 Å. One H lies between the sites, with 1 Se at 1.47 Å. A 4-fold site of Zn is empty, 1.05 Å from the Li and 1.26 Å from the H. Those two atoms are 2.32 Å apart.", "point_group": "C3v", "atoms_Å": {"Li#1": "0.000 0.000 0.000", "H#2": "-1.337 -1.336 1.339", "Se#3": "-2.185 -2.185 2.186", "Se#4": "0.830 0.830 2.086", "Se#5": "-2.087 0.830 -0.829", "Se#6": "0.830 -2.086 -0.829"}, "largest_force_left_eV/Å": 0.008}, "electrons_in_r²SCAN": {"net_spin_μB": 0, "least_gap_within_one_spin_at_the_k_point_eV": 2.94, "energies_of_other_net_spins_above_it_unrelaxed_with_64_sites_and_one_k_point_eV": {"2 μB": 2.85}}, "top_of_the_host's_phonon_bands_in_r²SCAN": "248 cm⁻¹, from the force constants of a perfect cell of 216 sites. Those lack the long-range field of the longest longitudinal optical waves, which may lie higher, or in a gap. Without that field a gap among the optical bands can also close, and a mode in it then isn't listed.", "local_modes": [{"r²SCAN_wavenumber_cm⁻¹": 2390, "degeneracy": 1, "lies": "862% above the host's phonon bands", "motion": "It mainly stretches Se#3–H#2.", "shares_of_its_kinetic_energy": {"H#2": 0.99}, "moves_for_a_longest_of_1": {"H#2": "0.58 0.58 -0.58"}, "changes_of_bonds_with_those_moves": {"H#2–Se#3": 1.01, "Li#1–H#2": -1.0}, "direction_of_H#2's_move": "0° from a ⟨111⟩ direction", "isotopes_in_r²SCAN": [{"change": "D in place of H at H#2", "wavenumber_cm⁻¹": 1700, "shift_cm⁻¹": -689.4, "ratio_of_H's_to_D's": 1.405}], "anharmonic_in_r²SCAN": {"fundamental_cm⁻¹": 2288, "change_from_the_harmonic_%": -4.3, "first_overtone_cm⁻¹": 4476, "fundamental_with_D_cm⁻¹": 1648, "ratio_of_H's_to_D's": 1.388, "change_in_Se#3–H#2_in_Å_and_energy_in_eV": ["-0.303 1.642", "-0.152 0.312", "0.000 0.000", "0.152 0.185", "0.303 0.583", "0.455 1.049"]}, "by_method_with_64_sites_and_one_k_point_cm⁻¹": {"r²SCAN": 2365, "HSE06": 2402, "PBEsol": 2199, "RPBE": 2235}, "methods'_range_as_%_of_their_mean": 8.8}, {"r²SCAN_wavenumber_cm⁻¹": 464, "degeneracy": 2, "split_in_this_cell_into_cm⁻¹": [464, 463], "lies": "87% above the host's phonon bands", "shares_of_its_kinetic_energy": {"Li#1": 0.85, "H#2": 0.1}, "isotopes_in_r²SCAN": [{"change": "D in place of H at H#2", "wavenumber_cm⁻¹": 459, "shift_cm⁻¹": -4.8, "ratio_of_H's_to_D's": 1.01}, {"change": "⁶Li in place of ⁷Li at Li#1", "wavenumber_cm⁻¹": 496, "shift_cm⁻¹": 32.5}], "by_method_with_64_sites_and_one_k_point_cm⁻¹": {"r²SCAN": 468, "HSE06": 474, "PBEsol": 444, "RPBE": 452}, "methods'_range_as_%_of_their_mean": 6.6}, {"r²SCAN_wavenumber_cm⁻¹": 401, "degeneracy": 2, "split_in_this_cell_into_cm⁻¹": [401, 400], "lies": "61% above the host's phonon bands", "motion": "H#2 moves across its bond to Se#3: a bend, or wag.", "shares_of_its_kinetic_energy": {"H#2": 0.84, "Li#1": 0.09, "Se#3": 0.03}, "isotopes_in_r²SCAN": [{"change": "D in place of H at H#2", "wavenumber_cm⁻¹": 298, "shift_cm⁻¹": -102.7, "ratio_of_H's_to_D's": 1.345}, {"change": "⁶Li in place of ⁷Li at Li#1", "wavenumber_cm⁻¹": 402, "shift_cm⁻¹": 1.9}], "by_method_with_64_sites_and_one_k_point_cm⁻¹": {"r²SCAN": 399, "HSE06": 410, "PBEsol": 391, "RPBE": 418}, "methods'_range_as_%_of_their_mean": 6.6}], "light_atoms_in_r²SCAN": [{"atom": "H#2", "neighbours_Å": {"Se#3": 1.469}, "principal_axes": [{"axis": "-0.58 -0.58 0.58", "force_constant_eV/Å²": 20.9, "own_wavenumber_cm⁻¹": 2376, "quartiles_cm⁻¹": [2390, 2390, 2390]}, {"axis": "-0.03 0.72 0.69", "force_constant_eV/Å²": 0.58, "own_wavenumber_cm⁻¹": 397, "quartiles_cm⁻¹": [400, 400, 400]}, {"axis": "-0.82 0.38 -0.44", "force_constant_eV/Å²": 0.58, "own_wavenumber_cm⁻¹": 395, "quartiles_cm⁻¹": [400, 400, 400]}], "harmonic_zero_point_energy_saved_by_D_meV": 57}, {"atom": "Li#1", "neighbours_Å": {"H#2": 2.317, "Se#6": 2.394, "Se#5": 2.394, "Se#4": 2.394}, "principal_axes": [{"axis": "0.81 -0.35 0.46", "force_constant_eV/Å²": 5.1, "own_wavenumber_cm⁻¹": 445, "quartiles_cm⁻¹": [460, 460, 460]}, {"axis": "0.06 -0.74 -0.67", "force_constant_eV/Å²": 5.08, "own_wavenumber_cm⁻¹": 444, "quartiles_cm⁻¹": [460, 460, 460]}, {"axis": "-0.58 -0.58 0.58", "force_constant_eV/Å²": 0.56, "own_wavenumber_cm⁻¹": 148, "quartiles_cm⁻¹": [120, 150, 180]}]}], "bonds_by_method_with_64_sites_and_one_k_point_Å": {"H#2–Se#3": {"r²SCAN": 1.472, "HSE06": 1.468, "PBEsol": 1.496, "RPBE": 1.489}, "Li#1–H#2": {"r²SCAN": 2.299, "HSE06": 2.287, "PBEsol": 2.382, "RPBE": 2.523}}, "host_crystal": {"primitive_cell_Å": ["2.8333 -2.8333 0.0000", "-2.8333 0.0000 -2.8333", "2.8333 2.8333 0.0000"], "supercell_matrices": {"64 sites": [[-2, 0, 2], [-2, 0, -2], [-2, -4, -2]]}}, "run_times": ["r²SCAN relaxation, force constants and local modes, in VASP, in the small cell, on a 2×2×2 k-mesh (65 atoms): 3,587 s on 32 vCPUs (AMD EPYC).", "r²SCAN relaxation and displacements, in VASP, in the small cell (65 atoms): 2,182 s on 16 vCPUs (AMD EPYC).", "HSE06 relaxation and displacements, in VASP, in the small cell (65 atoms): 9,210 s on 32 vCPUs (AMD EPYC).", "PBEsol relaxation and displacements, in VASP, in the small cell (65 atoms): 735 s on 16 vCPUs (Intel Xeon).", "RPBE relaxation and displacements, in VASP, in the small cell (65 atoms): 894 s on 16 vCPUs (Intel Xeon).", "r²SCAN single point at another spin, in VASP, in the small cell (65 atoms): 152 s on 32 vCPUs (AMD EPYC)."]}